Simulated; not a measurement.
{"series": "Wet etching by H₃O⁺ (hydrolysis), with 3 further water molecules: AlCl₂(H₂O) bound to an element of group V", "what_changes": "the group that leaves", "about": "These values are gathered from the members' own records, and the series may have further members that aren't given here. A pair of members is compared in the methods that have both. The methods disagree on it if two put it in opposite orders, each by more than any stated margin, and it's otherwise too close to tell if one is within that margin. Signs are counted likewise. A percentage is null where the mean size is within the margin. Agreement between methods doesn't show that they're right.", "quantities": [{"quantity": "the free-energy barrier at 25 °C, in kJ/mol, as the largest rise from the separate reactants, their complex or an intermediate", "methods_and_checks": ["Each cluster is a free molecule, whose name gives the bond that breaks after a dash, or as atoms 1 and 2 of its SMILES, and one step's rate isn't a film's etch rate. The functionals' values are def2-TZVPD single points by PySCF 2.15.1, in SMD water unless another continuum is named, on B3LYP-D4's structures, which a learned potential proposed, and with B3LYP-D4's vibrations. Any CCSD(T) is Psi4 1.11's DLPNO, with MP2's correction to the basis limit and ωB97M-V's solvation. The separate reactants are the cluster alone, and the etchant with its waters, each at 1 mol/L but for water, which is pure. Every method's barrier is along the path whose top is the lowest found by ωB97M-V, though it may start from a minimum beside that path, and every method's highest free energy is on that same path, which needn't be the lowest by the other methods. These calculations missed their check against measurements. ωB97M-V's barriers are 13 kJ/mol (17%) off on average for molecules in water, and order 49 of 53 clearly different pairs rightly, but its differences are about as far off as the measured ones are large. Against films' etch rates it's 27 kJ/mol (30%) off for Si, Ge and their compounds, and 44 (54%) too low for metals' oxides. It orders only 24 of 35 clear pairs of films rightly, and wrongly makes nitride faster than silica in dilute HF, and Ge slower than Si in H₂O₂.", "A metal starts with at most four neighbours here, fewer than it has in many solids, and so may react far more easily than its film. Its levels include its uptake of water, which is taken to be fast, so they aren't like for like with a nonmetal's. It can take up only the case's own few waters, which it shares with any second metal, so it may still have too few.", "Water's own path also runs in such a bath, so a barrier above water's doesn't mean that this etchant slows the step."], "members": [{"member": "AlCl₂(H₂O)–NH₂", "note": "Hydrolysis. The cluster's form has NH₃(Al) and OH(Al) in place of the named form's NH₂(Al) and OH₂(Al), since none was found that is clearly lower by ωB97M-V.", "ωB97M-V": 59.7, "PBE0-D3(BJ)": 57.5, "r²SCAN-D4": 57.6, "LC-ωPBE-D3(BJ)": 60.0, "CCSD(T)": 60.3, "ωB97M-V in C-PCM": 61.9}, {"member": "AlCl₂(H₂O)–PH₂", "note": "Hydrolysis. Its record lists a doubt.", "ωB97M-V": 46.0, "PBE0-D3(BJ)": 27.1, "r²SCAN-D4": 24.5, "LC-ωPBE-D3(BJ)": 34.7, "CCSD(T)": 46.8, "ωB97M-V in C-PCM": 40.2}, {"member": "AlCl₂(H₂O)–AsH₂", "note": "Hydrolysis.", "ωB97M-V": 45.3, "PBE0-D3(BJ)": 28.5, "r²SCAN-D4": 26.6, "LC-ωPBE-D3(BJ)": 34.0, "ωB97M-V in C-PCM": 49.8}, {"member": "AlCl₂(H₂O)–SbH₂", "note": "Hydrolysis.", "ωB97M-V": 39.9, "PBE0-D3(BJ)": 44.7, "r²SCAN-D4": 35.2, "LC-ωPBE-D3(BJ)": 36.3, "ωB97M-V in C-PCM": 32.1}], "agreement": {"margin": 4.0, "all methods": {"on_each_member's_sign": {"agree": 4, "disagree": 0}, "on_each_pair's_order": {"agree": 3, "disagree": 2, "too_close_to_tell": 1}}, "PBE0-D3(BJ) against ωB97M-V": {"on_each_member's_sign": {"agree": 4, "disagree": 0}, "on_each_pair's_order": {"agree": 3, "disagree": 2, "too_close_to_tell": 1}, "mean_difference": -8.27, "mean_absolute_difference_as_percent_of_the_mean_size": 22.4, "mean_absolute_difference_in_changes_between_members_as_percent_of_their_mean_size": 142.6}, "r²SCAN-D4 against ωB97M-V": {"on_each_member's_sign": {"agree": 4, "disagree": 0}, "on_each_pair's_order": {"agree": 3, "disagree": 2, "too_close_to_tell": 1}, "mean_difference": -11.7, "mean_absolute_difference_as_percent_of_the_mean_size": 24.6, "mean_absolute_difference_in_changes_between_members_as_percent_of_their_mean_size": 120.1}, "LC-ωPBE-D3(BJ) against ωB97M-V": {"on_each_member's_sign": {"agree": 4, "disagree": 0}, "on_each_pair's_order": {"agree": 3, "disagree": 0, "too_close_to_tell": 3}, "mean_difference": -6.47, "mean_absolute_difference_as_percent_of_the_mean_size": 13.9, "mean_absolute_difference_in_changes_between_members_as_percent_of_their_mean_size": 70.7}, "ωB97M-V in C-PCM against ωB97M-V": {"on_each_member's_sign": {"agree": 4, "disagree": 0}, "on_each_pair's_order": {"agree": 5, "disagree": 0, "too_close_to_tell": 1}, "mean_difference": -1.72, "mean_absolute_difference_as_percent_of_the_mean_size": 10.6, "mean_absolute_difference_in_changes_between_members_as_percent_of_their_mean_size": 74.7}, "CCSD(T) against ωB97M-V": {"on_each_member's_sign": {"agree": 2, "disagree": 0}, "on_each_pair's_order": {"agree": 1, "disagree": 0}, "mean_difference": 0.7, "mean_absolute_difference_as_percent_of_the_mean_size": 1.3, "mean_absolute_difference_in_changes_between_members_as_percent_of_their_mean_size": 1.5}}}, {"quantity": "the path's highest free energy above the separate reactants at 25 °C, in kJ/mol", "methods_and_checks": ["Each cluster is a free molecule, whose name gives the bond that breaks after a dash, or as atoms 1 and 2 of its SMILES, and one step's rate isn't a film's etch rate. The functionals' values are def2-TZVPD single points by PySCF 2.15.1, in SMD water unless another continuum is named, on B3LYP-D4's structures, which a learned potential proposed, and with B3LYP-D4's vibrations. Any CCSD(T) is Psi4 1.11's DLPNO, with MP2's correction to the basis limit and ωB97M-V's solvation. The separate reactants are the cluster alone, and the etchant with its waters, each at 1 mol/L but for water, which is pure. Every method's barrier is along the path whose top is the lowest found by ωB97M-V, though it may start from a minimum beside that path, and every method's highest free energy is on that same path, which needn't be the lowest by the other methods. These calculations missed their check against measurements. ωB97M-V's barriers are 13 kJ/mol (17%) off on average for molecules in water, and order 49 of 53 clearly different pairs rightly, but its differences are about as far off as the measured ones are large. Against films' etch rates it's 27 kJ/mol (30%) off for Si, Ge and their compounds, and 44 (54%) too low for metals' oxides. It orders only 24 of 35 clear pairs of films rightly, and wrongly makes nitride faster than silica in dilute HF, and Ge slower than Si in H₂O₂.", "A metal starts with at most four neighbours here, fewer than it has in many solids, and so may react far more easily than its film. Its levels include its uptake of water, which is taken to be fast, so they aren't like for like with a nonmetal's. It can take up only the case's own few waters, which it shares with any second metal, so it may still have too few.", "Water's own path also runs in such a bath, so a barrier above water's doesn't mean that this etchant slows the step."], "members": [{"member": "AlCl₂(H₂O)–NH₂", "ωB97M-V": 36.9, "PBE0-D3(BJ)": 46.3, "r²SCAN-D4": 40.5, "LC-ωPBE-D3(BJ)": 44.6, "CCSD(T)": 41.5, "ωB97M-V in C-PCM": 30.4}, {"member": "AlCl₂(H₂O)–PH₂", "ωB97M-V": 46.0, "PBE0-D3(BJ)": 27.1, "r²SCAN-D4": 24.5, "LC-ωPBE-D3(BJ)": 34.7, "CCSD(T)": 46.8, "ωB97M-V in C-PCM": 40.2}, {"member": "AlCl₂(H₂O)–AsH₂", "ωB97M-V": 45.3, "PBE0-D3(BJ)": 28.5, "r²SCAN-D4": 26.6, "LC-ωPBE-D3(BJ)": 34.0, "ωB97M-V in C-PCM": 49.8}, {"member": "AlCl₂(H₂O)–SbH₂", "ωB97M-V": 39.9, "PBE0-D3(BJ)": 44.7, "r²SCAN-D4": 35.2, "LC-ωPBE-D3(BJ)": 36.3, "ωB97M-V in C-PCM": 32.1}], "agreement": {"margin": 4.0, "all methods": {"on_each_member's_sign": {"agree": 4, "disagree": 0}, "on_each_pair's_order": {"agree": 0, "disagree": 4, "too_close_to_tell": 2}}, "PBE0-D3(BJ) against ωB97M-V": {"on_each_member's_sign": {"agree": 4, "disagree": 0}, "on_each_pair's_order": {"agree": 0, "disagree": 4, "too_close_to_tell": 2}, "mean_difference": -5.37, "mean_absolute_difference_as_percent_of_the_mean_size": 29.7, "mean_absolute_difference_in_changes_between_members_as_percent_of_their_mean_size": 325.7}, "r²SCAN-D4 against ωB97M-V": {"on_each_member's_sign": {"agree": 4, "disagree": 0}, "on_each_pair's_order": {"agree": 0, "disagree": 4, "too_close_to_tell": 2}, "mean_difference": -10.3, "mean_absolute_difference_as_percent_of_the_mean_size": 28.9, "mean_absolute_difference_in_changes_between_members_as_percent_of_their_mean_size": 273.1}, "LC-ωPBE-D3(BJ) against ωB97M-V": {"on_each_member's_sign": {"agree": 4, "disagree": 0}, "on_each_pair's_order": {"agree": 0, "disagree": 2, "too_close_to_tell": 4}, "mean_difference": -4.62, "mean_absolute_difference_as_percent_of_the_mean_size": 20.2, "mean_absolute_difference_in_changes_between_members_as_percent_of_their_mean_size": 197.9}, "ωB97M-V in C-PCM against ωB97M-V": {"on_each_member's_sign": {"agree": 4, "disagree": 0}, "on_each_pair's_order": {"agree": 4, "disagree": 0, "too_close_to_tell": 2}, "mean_difference": -3.9, "mean_absolute_difference_as_percent_of_the_mean_size": 14.6, "mean_absolute_difference_in_changes_between_members_as_percent_of_their_mean_size": 115.0}, "CCSD(T) against ωB97M-V": {"on_each_member's_sign": {"agree": 2, "disagree": 0}, "on_each_pair's_order": {"agree": 1, "disagree": 0}, "mean_difference": 2.7, "mean_absolute_difference_as_percent_of_the_mean_size": 6.5, "mean_absolute_difference_in_changes_between_members_as_percent_of_their_mean_size": 41.8}}}]}